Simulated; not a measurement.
{"property": "how strain changes a point defect's energies", "host": "zinc-blende InP", "formula": "InP", "defect": "Sn on a site of In paired with a vacancy of In", "symbol": "Sn_In–v_In", "method": "Plane-wave PAW DFT, in a supercell of 256 sites with one k-point away from Γ, Gaussian smearing of 0.01 eV and no symmetry, at 0 K and without vibrations, dispersion or spin–orbit coupling. Each charge starts from its own lowest site, structure and spin, which a search of many sites, rebonded shapes and random moves had found in r²SCAN and HSE06, without strain and with an older build. HSE06 relaxed the atoms to 0.005 eV/Å without strain, and to 0.01 at each strain of the series. DD-r²SCAN and r²SCAN each moved the atoms again, without strain. Each method has its own lattice and elastic constants, and its cutoff's middle is 390 eV in HSE06, 450 eV in DD-r²SCAN and 450 eV in r²SCAN. DD-r²SCAN is a dielectric-dependent global hybrid on r²SCAN, whose 10.3% of exact exchange is the inverse of r²SCAN's optical permittivity. Each relaxed cell was searched for lower electronic states, with an open shell's net spin held. A strained one starts from the unstrained structure and magnetic order, so another form may come lower under strain. Dipoles come from the stress less the perfect supercell's, averaged over the defect's own symmetry. Charged formation energies have Kumagai and Oba's correction, with r²SCAN's static permittivity and its slope in the strain. Their dipoles take the band edge's own slope, in place of the program's estimated offset.", "known_error": "Against measurements, and as a share of their mean size, HSE06 missed the volumes of 12 dopants in Si, Ge, GaAs and diamond by 20% on average, the pressure shifts of 16 levels in Si, Ge, GaAs and InP by 19%, and the traceless dipoles of 6 defects in Si and diamond by 26%, with every clear sign right. Most of those levels' shifts are largely the band's own. No other host was checked, and so no oxide or nitride.", "definitions": "Strain and stress are positive in tension. The conventional cell's a lies along x and its b in the plane of x and y, and tensors are listed as xx, yy, zz, yz, xz and xy. The elastic dipole is minus the formation energy's slope in the strain, with the atoms' chemical potentials fixed. The relaxation volume is that energy's slope in the pressure, where 1 Å³ is 6.24 meV/GPa. It's the crystal's change of volume at a fixed number of sites. An atom's listed neighbours are only its nearest, and may leave out bonds that are over about a tenth longer. So these volumes and the series leave out the new site that a vacancy's atom may take elsewhere, which its formation volume and enthalpy would include. A charged defect's values depend on where its electrons go, and have the Fermi level tied to the valence band's top unless they name the conduction band. Where a strain splits either edge, dipoles and slopes take its mean, while the series takes the highest valence state and the lowest conduction one. Under biaxial strain the crystal is a film on the named plane with a free face, and under uniaxial stress a bar along the named direction with free sides, both by linear elasticity. Slopes are for the printed orientation under each equivalent plane or direction. The series takes at each sign the one that lowers the energy most, as if the defect could turn. Each charge is oriented and turned by itself, so the difference of two charges' printed slopes needn't be a level's.", "notes": ["By the search it can also take the charge 0 and +1, at which it wasn't strained."], "host_crystal": {"space_group": "F-43m", "a_b_c_Å": {"HSE06": [5.902, 5.902, 5.902], "DD-r²SCAN": [5.892, 5.892, 5.892], "r²SCAN": [5.907, 5.907, 5.907]}, "volume_per_atom_Å3": {"HSE06": 25.7, "DD-r²SCAN": 25.57, "r²SCAN": 25.76}, "bulk_modulus_GPa": {"HSE06": 69, "DD-r²SCAN": 71, "r²SCAN": 68}, "elastic_constants_in_HSE06_GPa": {"C11": 100, "C12": 54, "C44": 47}, "band_gap_eV": {"HSE06": 1.36, "DD-r²SCAN": 1.53, "r²SCAN": 1.03}, "gap_under_pressure_meV_per_GPa": {"HSE06": 88.5, "DD-r²SCAN": 87.7, "r²SCAN": 85.5}, "dipole_to_add_per_unit_charge_for_the_conduction_band_in_HSE06_eV": [6.1, 6.1, 6.1, 0.0, 0.0, 0.0]}, "states": [{"charge": -1, "net_spin_μB": 1, "structure_in_HSE06": {"point_group_within_0.04_Å": "m", "in_words": "One Sn has 4 P at 2.49 to 2.56 Å, and lies on a site of In, which in the perfect crystal has 4 neighbours at a mean 2.56 Å. A site of In, which in the perfect crystal has 4 neighbours at a mean 2.56 Å, is empty, with 3 P at 2.24 to 2.33 Å and 1 P at 2.70 Å from its middle. The host's other largest moves are P by 0.32 Å and P by 0.32 Å. The largest moments, in μB, are 0.68 on P.", "nearest_atoms_Å": ["Sn 1.45 1.45 -0.04", "P -2.78 -0.17 1.31", "P -0.17 -2.78 1.31", "P -0.09 -0.09 -1.27", "P 0.04 2.93 1.49", "P 2.93 0.04 1.49", "P 2.97 2.97 -1.42", "P -3.01 -3.01 -1.51"]}, "Bader_charges_and_volumes_in_HSE06": "Sn +1.05 e and 22.6 Å³; the perfect host's In +0.99 e and 21.4 Å³; the perfect host's P -0.99 e and 30.0 Å³", "elastic_dipole_eV": {"HSE06": [-6.3, -6.3, -7.6, -1.3, -1.3, -0.3], "DD-r²SCAN": [-6.7, -6.7, -8.0, -1.4, -1.4, -0.5], "r²SCAN": [-7.0, -7.0, -8.5, -1.6, -1.6, -0.5]}, "relaxation_volume_Å3": {"HSE06": -15.6, "DD-r²SCAN": -16.1, "r²SCAN": -17.7}, "relaxation_volume_with_the_Fermi_level_at_the_conduction_band_Å3": {"HSE06": -29.8, "DD-r²SCAN": -30.2, "r²SCAN": -31.4}, "slopes_of_the_formation_energy": {"meV_per_%_of_biaxial_strain": {"(0 0 1)": {"HSE06": 45, "DD-r²SCAN": 47, "r²SCAN": 48}, "(0 1 0), (1 0 0)": {"HSE06": 71, "DD-r²SCAN": 74, "r²SCAN": 79}}, "meV_per_%_of_strain_under_uniaxial_stress": {"[1 1 0]": {"HSE06": 25, "DD-r²SCAN": 28, "r²SCAN": 28}, "[1 -1 0]": {"HSE06": 19, "DD-r²SCAN": 18, "r²SCAN": 19}, "[1 0 -1], [0 1 -1]": {"HSE06": 22, "DD-r²SCAN": 22, "r²SCAN": 23}, "[0 1 1], [1 0 1]": {"HSE06": 48, "DD-r²SCAN": 51, "r²SCAN": 55}}}}, {"charge": -2, "net_spin_μB": 0, "structure_in_HSE06": {"point_group_within_0.04_Å": "m", "in_words": "One Sn has 4 P at 2.49 to 2.56 Å, and lies on a site of In, which in the perfect crystal has 4 neighbours at a mean 2.56 Å. A site of In, which in the perfect crystal has 4 neighbours at a mean 2.56 Å, is empty, with 4 P at 2.25 to 2.30 Å from its middle. The host's other largest moves are P by 0.31 Å and P by 0.31 Å.", "nearest_atoms_Å": ["Sn -0.04 1.45 1.45", "P 1.33 -2.76 -0.15", "P 1.33 -0.15 -2.76", "P -1.27 -2.75 -2.75", "P -1.25 -0.09 -0.09", "P 1.50 2.93 0.04", "P 1.50 0.04 2.93", "P -1.42 2.97 2.97"]}, "Bader_charges_and_volumes_in_HSE06": "Sn +1.04 e and 22.7 Å³", "elastic_dipole_eV": {"HSE06": [-9.4, -8.9, -8.9, 0.4, 0.1, 0.1], "DD-r²SCAN": [-9.6, -9.1, -9.1, 0.3, 0.1, 0.1], "r²SCAN": [-9.6, -9.1, -9.1, 0.3, 0.1, 0.1]}, "relaxation_volume_Å3": {"HSE06": -21.1, "DD-r²SCAN": -20.9, "r²SCAN": -21.8}, "relaxation_volume_with_the_Fermi_level_at_the_conduction_band_Å3": {"HSE06": -49.4, "DD-r²SCAN": -49.0, "r²SCAN": -49.2}, "slopes_of_the_formation_energy": {"meV_per_%_of_biaxial_strain": {"(0 0 1), (0 1 0)": {"HSE06": 88, "DD-r²SCAN": 88, "r²SCAN": 88}, "(1 0 0)": {"HSE06": 77, "DD-r²SCAN": 78, "r²SCAN": 78}}, "meV_per_%_of_strain_under_uniaxial_stress": {"[1 1 0], [0 1 -1], [1 0 1]": {"HSE06": 43, "DD-r²SCAN": 42, "r²SCAN": 42}, "[1 -1 0], [1 0 -1]": {"HSE06": 44, "DD-r²SCAN": 44, "r²SCAN": 44}, "[0 1 1]": {"HSE06": 34, "DD-r²SCAN": 35, "r²SCAN": 35}}}}], "levels": [{"transition": "(-1/-2)", "above_the_valence_band_eV": {"HSE06": 0.71, "DD-r²SCAN": 0.75, "r²SCAN": 0.49}, "growth_of_its_distance_from_the_valence_band_meV_per_GPa": {"HSE06": -34, "DD-r²SCAN": -30, "r²SCAN": -26}, "growth_of_its_distance_from_the_conduction_band_meV_per_GPa": {"HSE06": 123, "DD-r²SCAN": 118, "r²SCAN": 111}}], "agreement_of_the_methods": "Each of the defect's volumes and slopes has 3 methods. Of the 17 that aren't close to zero, they agree on every sign, and their range is a median 5% of the largest size. They agree on the order of the charges' volumes.", "series_in_HSE06": {"hydrostatic_pressure": {"volume_change_%": [-1.5, 0.0, 1.5], "pressure_GPa": [1.08, 0.0, -1.0], "band_gap_eV": [1.456, 1.364, 1.272], "charge_-1": {"change_in_formation_energy_meV": [-116, 0, 89], "mean_distance_from_Sn_to_its_4_nearest_P_Å": [2.528, 2.539, 2.549], "mean_distance_from_an_empty_site_of_In_to_its_neighbours_Å": [2.322, 2.378, 2.432]}, "charge_-2": {"change_in_formation_energy_meV": [-153, 0, 125], "mean_distance_from_Sn_to_its_4_nearest_P_Å": [2.531, 2.541, 2.551], "mean_distance_from_an_empty_site_of_In_to_its_neighbours_Å": [2.218, 2.265, 2.31]}, "(-1/-2)_above_the_valence_band_eV": [0.677, 0.714, 0.75]}, "biaxial_strain_on_(0 0 1)_unless_another_is_named": {"strain_%": [-2.0, -1.0, 0.0, 1.0, 2.0], "stress_GPa": [-2.05, -0.99, 0.0, 0.94, 1.82], "volume_change_per_unit_strain": 0.93, "band_gap_eV": [1.398, 1.384, 1.364, 1.24, 1.119], "rise_of_the_valence_top_beyond_its_mean_slope_meV": [75, 36, 0, 66, 127], "what_spin–orbit_coupling_would_add_to_that_rise_meV": [-3, -2, 0, -21, -28], "charge_-1": {"plane": ["(0 1 0)", "(0 1 0)", null, "(0 0 1)", "(0 0 1)"], "change_in_formation_energy_meV": [-276, -121, 0, -30, -75], "mean_distance_from_Sn_to_its_4_nearest_P_Å": [2.524, 2.531, 2.539, 2.543, 2.548], "mean_distance_from_an_empty_site_of_In_to_its_neighbours_Å": [2.3, 2.342, 2.378, 2.41, 2.444]}, "charge_-2": {"plane": ["(0 0 1)", "(0 0 1)", null, "(1 0 0)", "(1 0 0)"], "change_in_formation_energy_meV": [-368, -171, 0, -63, -138], "mean_distance_from_Sn_to_its_4_nearest_P_Å": [2.527, 2.534, 2.541, 2.545, 2.55], "mean_distance_from_an_empty_site_of_In_to_its_neighbours_Å": [2.212, 2.239, 2.265, 2.296, 2.329]}, "(-1/-2)_above_the_valence_band_eV": [0.622, 0.664, 0.714, 0.681, 0.652]}, "uniaxial_stress_along_[1 1 0]_unless_another_is_named": {"strain_%": [-1.0, 0.0, 1.0], "stress_GPa": [-0.97, 0.0, 0.94], "volume_change_per_unit_strain": 0.46, "band_gap_eV": [1.339, 1.364, 1.302], "rise_of_the_valence_top_beyond_its_mean_slope_meV": [51, 0, 32], "what_spin–orbit_coupling_would_add_to_that_rise_meV": [-18, 0, -8], "charge_-1": {"direction": ["[0 1 1]", null, "[1 -1 0]"], "change_in_formation_energy_meV": [-107, 0, -16], "mean_distance_from_Sn_to_its_4_nearest_P_Å": [2.535, 2.539, 2.542], "mean_distance_from_an_empty_site_of_In_to_its_neighbours_Å": [2.357, 2.378, 2.393]}, "charge_-2": {"direction": ["[1 -1 0]", null, "[0 1 1]"], "change_in_formation_energy_meV": [-152, 0, -34], "mean_distance_from_Sn_to_its_4_nearest_P_Å": [2.538, 2.541, 2.542], "mean_distance_from_an_empty_site_of_In_to_its_neighbours_Å": [2.252, 2.265, 2.281]}, "(-1/-2)_above_the_valence_band_eV": [0.67, 0.714, 0.696]}}, "run_times": ["HSE06 relaxation and search for lower states of the perfect supercell, in the DFT code (256 atoms): 72 s on one H200.", "HSE06 relaxation and search for lower states, in the DFT code, 2 runs (255 atoms): 78 to 90 s each on one H100.", "HSE06 relaxations and searches for lower states under strain of the perfect supercell, in the DFT code, 5 runs (256 atoms): 115 to 225 s each on one H200.", "HSE06 relaxations and searches for lower states under strain of the perfect supercell, in the DFT code (256 atoms): 220 s on one H100.", "HSE06 relaxations and searches for lower states under strain, in the DFT code, 2 runs (255 atoms): 533 to 542 s each on one H100.", "DD-r²SCAN relaxation and search for lower states of the perfect supercell, in the DFT code (256 atoms): 83 s on one H200.", "DD-r²SCAN relaxation and search for lower states, in the DFT code, 2 runs (255 atoms): 95 to 108 s each on one H100.", "r²SCAN relaxation and search for lower states of the perfect supercell, in the DFT code (256 atoms): 167 s on 32 vCPUs (AMD EPYC).", "r²SCAN relaxation and search for lower states, in the DFT code, 2 runs (255 atoms): 362 to 458 s each on 32 vCPUs (AMD EPYC 9755, Intel Xeon 6975P-C)."]}